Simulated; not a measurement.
{"series": "The cleavage of wurtzite CdSe", "what_changes": "the plane", "about": "These values are gathered from the members' own records, and the series may have further members that aren't given here. A pair of members is compared in the methods that have both. The methods disagree on it if two put it in opposite orders, each by more than any stated margin, and it's otherwise too close to tell if one is within that margin. Signs are counted likewise. A percentage is null where the mean size is within the margin. Agreement between methods doesn't show that they're right.", "quantities": [{"quantity": "the lowest relaxed work of separation, in J/m²", "methods_and_checks": ["The work of separation is the energy to part the crystal at a cut, per unit area, and so is the sum of the two new faces' energies. The rigid one moves the two sides apart with no atom relaxed, and the traction is its slope with the opening. r²SCAN relaxed a member in VASP 6.6.1 (a patched build), and any other functional is a single point on its structures, strained to its own lattice but for HSE06 and r²SCAN+rVV10. On the cases calculated so far, the main method missed its check against published measurements, most of them taken from abstracts or at second hand: Griffith's toughness was off by 31% (0.18 MPa√m) at the median of 37 measured planes of brittle crystals, and too low in 25, and the order was right in 92% of the pairs whose measurements differ by over 30%. The plane of lowest toughness was one that is seen to cleave most readily in 36 of 47 crystals."], "members": [{"member": "(0 0 0 1)", "note": "The narrow slab's relaxation reaches its held middle, whose bonds changed by up to 5.1% and whose forces reach 0.8 eV/Å. So a thicker slab may give a lower work. The narrow slab relaxed without the dipole correction, though its faces' levels differ by 3.6 eV. With it its ions would move a little, and those levels with them. The cut's two faces differ, and charge or a field can pass between them through so thin a slab. The work may then depend on its thickness. The rigid cut has no gap, as is usual for a polar cut, whose work may be much lower with a stepped cut in a larger cell than was searched.", "r2SCAN": 0.95, "PBEsol": 0.9, "r2SCAN+rVV10": 1.138, "HSE06": 0.883}, {"member": "(1 0 -1 0)", "r2SCAN": 0.656, "PBEsol": 0.611, "r2SCAN+rVV10": 0.85, "HSE06": 0.575}], "agreement": {"margin": 0.03, "all methods": {"on_each_member's_sign": {"agree": 2, "disagree": 0}, "on_each_pair's_order": {"agree": 1, "disagree": 0}}, "PBEsol against r2SCAN": {"on_each_member's_sign": {"agree": 2, "disagree": 0}, "on_each_pair's_order": {"agree": 1, "disagree": 0}, "mean_difference": -0.0475, "mean_absolute_difference_as_percent_of_the_mean_size": 5.9, "mean_absolute_difference_in_changes_between_members_as_percent_of_their_mean_size": 1.7}, "r2SCAN+rVV10 against r2SCAN": {"on_each_member's_sign": {"agree": 2, "disagree": 0}, "on_each_pair's_order": {"agree": 1, "disagree": 0}, "mean_difference": 0.191, "mean_absolute_difference_as_percent_of_the_mean_size": 23.8, "mean_absolute_difference_in_changes_between_members_as_percent_of_their_mean_size": 2.0}, "HSE06 against r2SCAN": {"on_each_member's_sign": {"agree": 2, "disagree": 0}, "on_each_pair's_order": {"agree": 1, "disagree": 0}, "mean_difference": -0.074, "mean_absolute_difference_as_percent_of_the_mean_size": 9.2, "mean_absolute_difference_in_changes_between_members_as_percent_of_their_mean_size": 4.8}}}, {"quantity": "the rigid work of separation, in J/m²", "methods_and_checks": ["The work of separation is the energy to part the crystal at a cut, per unit area, and so is the sum of the two new faces' energies. The rigid one moves the two sides apart with no atom relaxed, and the traction is its slope with the opening. r²SCAN relaxed a member in VASP 6.6.1 (a patched build), and any other functional is a single point on its structures, strained to its own lattice but for HSE06 and r²SCAN+rVV10. On the cases calculated so far, the main method missed its check against published measurements, most of them taken from abstracts or at second hand: Griffith's toughness was off by 31% (0.18 MPa√m) at the median of 37 measured planes of brittle crystals, and too low in 25, and the order was right in 92% of the pairs whose measurements differ by over 30%. The plane of lowest toughness was one that is seen to cleave most readily in 36 of 47 crystals."], "members": [{"member": "(0 0 0 1)", "note": "The narrow slab's relaxation reaches its held middle, whose bonds changed by up to 5.1% and whose forces reach 0.8 eV/Å. So a thicker slab may give a lower work. The narrow slab relaxed without the dipole correction, though its faces' levels differ by 3.6 eV. With it its ions would move a little, and those levels with them. The cut's two faces differ, and charge or a field can pass between them through so thin a slab. The work may then depend on its thickness. The rigid cut has no gap, as is usual for a polar cut, whose work may be much lower with a stepped cut in a larger cell than was searched.", "r2SCAN": 2.02, "PBEsol": 1.864, "r2SCAN+rVV10": 2.22}, {"member": "(1 0 -1 0)", "r2SCAN": 1.176, "PBEsol": 1.141, "r2SCAN+rVV10": 1.382}], "agreement": {"margin": 0.03, "all methods": {"on_each_member's_sign": {"agree": 2, "disagree": 0}, "on_each_pair's_order": {"agree": 1, "disagree": 0}}, "PBEsol against r2SCAN": {"on_each_member's_sign": {"agree": 2, "disagree": 0}, "on_each_pair's_order": {"agree": 1, "disagree": 0}, "mean_difference": -0.0955, "mean_absolute_difference_as_percent_of_the_mean_size": 6.0, "mean_absolute_difference_in_changes_between_members_as_percent_of_their_mean_size": 14.3}, "r2SCAN+rVV10 against r2SCAN": {"on_each_member's_sign": {"agree": 2, "disagree": 0}, "on_each_pair's_order": {"agree": 1, "disagree": 0}, "mean_difference": 0.203, "mean_absolute_difference_as_percent_of_the_mean_size": 12.7, "mean_absolute_difference_in_changes_between_members_as_percent_of_their_mean_size": 0.7}}}, {"quantity": "the peak of the rigid traction, in GPa", "methods_and_checks": ["The work of separation is the energy to part the crystal at a cut, per unit area, and so is the sum of the two new faces' energies. The rigid one moves the two sides apart with no atom relaxed, and the traction is its slope with the opening. r²SCAN relaxed a member in VASP 6.6.1 (a patched build), and any other functional is a single point on its structures, strained to its own lattice but for HSE06 and r²SCAN+rVV10. On the cases calculated so far, the main method missed its check against published measurements, most of them taken from abstracts or at second hand: Griffith's toughness was off by 31% (0.18 MPa√m) at the median of 37 measured planes of brittle crystals, and too low in 25, and the order was right in 92% of the pairs whose measurements differ by over 30%. The plane of lowest toughness was one that is seen to cleave most readily in 36 of 47 crystals."], "members": [{"member": "(0 0 0 1)", "note": "The narrow slab's relaxation reaches its held middle, whose bonds changed by up to 5.1% and whose forces reach 0.8 eV/Å. So a thicker slab may give a lower work. The narrow slab relaxed without the dipole correction, though its faces' levels differ by 3.6 eV. With it its ions would move a little, and those levels with them. The cut's two faces differ, and charge or a field can pass between them through so thin a slab. The work may then depend on its thickness. The rigid cut has no gap, as is usual for a polar cut, whose work may be much lower with a stepped cut in a larger cell than was searched.", "r2SCAN": 10.4, "PBEsol": 10.2, "r2SCAN+rVV10": 11.0}, {"member": "(1 0 -1 0)", "r2SCAN": 8.24, "PBEsol": 8.4, "r2SCAN+rVV10": 8.9}], "agreement": {"margin": 0.3, "all methods": {"on_each_member's_sign": {"agree": 2, "disagree": 0}, "on_each_pair's_order": {"agree": 1, "disagree": 0}}, "PBEsol against r2SCAN": {"on_each_member's_sign": {"agree": 2, "disagree": 0}, "on_each_pair's_order": {"agree": 1, "disagree": 0}, "mean_difference": -0.02, "mean_absolute_difference_as_percent_of_the_mean_size": 1.9, "mean_absolute_difference_in_changes_between_members_as_percent_of_their_mean_size": 16.7}, "r2SCAN+rVV10 against r2SCAN": {"on_each_member's_sign": {"agree": 2, "disagree": 0}, "on_each_pair's_order": {"agree": 1, "disagree": 0}, "mean_difference": 0.63, "mean_absolute_difference_as_percent_of_the_mean_size": 6.8, "mean_absolute_difference_in_changes_between_members_as_percent_of_their_mean_size": 2.8}}}, {"quantity": "Griffith's toughness at its least, in MPa√m", "methods_and_checks": ["The work of separation is the energy to part the crystal at a cut, per unit area, and so is the sum of the two new faces' energies. The rigid one moves the two sides apart with no atom relaxed, and the traction is its slope with the opening. r²SCAN relaxed a member in VASP 6.6.1 (a patched build), and any other functional is a single point on its structures, strained to its own lattice but for HSE06 and r²SCAN+rVV10. On the cases calculated so far, the main method missed its check against published measurements, most of them taken from abstracts or at second hand: Griffith's toughness was off by 31% (0.18 MPa√m) at the median of 37 measured planes of brittle crystals, and too low in 25, and the order was right in 92% of the pairs whose measurements differ by over 30%. The plane of lowest toughness was one that is seen to cleave most readily in 36 of 47 crystals."], "members": [{"member": "(0 0 0 1)", "note": "The narrow slab's relaxation reaches its held middle, whose bonds changed by up to 5.1% and whose forces reach 0.8 eV/Å. So a thicker slab may give a lower work. The narrow slab relaxed without the dipole correction, though its faces' levels differ by 3.6 eV. With it its ions would move a little, and those levels with them. The cut's two faces differ, and charge or a field can pass between them through so thin a slab. The work may then depend on its thickness. The rigid cut has no gap, as is usual for a polar cut, whose work may be much lower with a stepped cut in a larger cell than was searched.", "r2SCAN": 0.221}, {"member": "(1 0 -1 0)", "r2SCAN": 0.173}]}]}